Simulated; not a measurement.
{"formula": "Cd3PAt3", "space_group": "Pm", "property": "Bader charges", "method": {"name": "r²SCAN+rVV10, with Bader's analysis of the density", "program": "our DFT code", "known_error": "In our tests on over 100 crystals, our DFT code's and VASP's mean charges of an element differed by 0.01 e in the median, and by about 0.3 e at most, in perchlorates, where our DFT code's match a calculation with all the electrons."}, "notes": ["A Bader charge is not an oxidation state: in a salt it's usually smaller, and in an alloy it also counts how the atoms share the space.", "Our own script averages the atoms' charges, and gives any maximum of the density on a bond between two like atoms of a non-metal or metalloid to those atoms.", "The values leave out spin–orbit coupling.", "The remaining notes are on the crystal's structure and ground state.", "Nearly all the compounds of At from which the hull is built are copies of like elements' compounds, so a missing competing phase is likelier than usual.", "Spin–orbit coupling, left out unless a result names it, is strong in At. In our r²SCAN tests it raised four astatides' formation energies by 0.2 eV per At atom, lowered KAtF₄'s by as much, and narrowed the astatides' gaps by up to 0.9 eV.", "The ground state's two gaps alone don't show whether spin–orbit coupling has inverted the bands.", "The gap in r²SCAN+rVV10 is typically 20 to 30% too narrow, by our tests.", "With spin–orbit coupling a gap in r²SCAN+rVV10 is usually too narrow, unless the bands are inverted, so it needn't be nearer the real one than the gap without."], "structure": {"cell": {"a": 7.417, "b": 4.475, "c": 7.8, "beta": 90.39}, "sites": [["Cd", "1a", 0, 0, 0], ["Cd", "1a", 0.4568, 0, 0.749], ["Cd", "1b", 0.0363, 0.5, 0.5939], ["P", "1a", 0.1243, 0, 0.7063], ["At", "1a", 0.6223, 0, 0.0854], ["At", "1b", 0.1515, 0.5, 0.2152], ["At", "1b", 0.626, 0.5, 0.5469]], "relaxed_in": "r²SCAN+rVV10", "starting_structure": "a guess, made by putting other elements into another crystal's structure, with its cell estimated from like compounds, by learned potentials and a fit to DFT's volumes"}, "values": {"mean_charges_e": {"Cd": 0.65, "P": -0.8, "At": -0.38}, "mean_basin_volumes_Å3": {"Cd": 24.3, "P": 30.5, "At": 51.7}}, "ground_state": {"method": "r²SCAN+rVV10", "program": "our DFT code", "energy_above_hull_meV_per_atom": 9, "magnetic_order": "none"}, "run_times": {"this_property": ["Our DFT code, r²SCAN+rVV10 single point with Bader charges (7 atoms, 168 k-points): 71 s on 4 vCPUs (Intel Xeon)."]}}